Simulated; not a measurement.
{"series": "Thermal ALD on δ-Ni₂Si(100) from Ni(iPr-amd)2", "what_changes": "the co-reactant", "about": "These values are gathered from the members' own records, and the series may have further members that aren't given here. A pair of members is compared in the methods that have both. The methods disagree on it if two put it in opposite orders, each by more than any stated margin, and it's otherwise too close to tell if one is within that margin. Signs are counted likewise. A percentage is null where the mean size is within the margin. Agreement between methods doesn't show that they're right.", "quantities": [{"quantity": "the width of the film's window of self-limited growth up to 400 °C, in K (25 for each temperature in it)", "methods_and_checks": ["Our own mean-field simulations of thermal ALD on one face of the film, every 25 °C from 50 to 650 °C, with rate constants from plane-wave DFT: rev-vdW-DF2's structures and vibrations, and each functional's single points. Doses are 10 Pa of the precursor for 2 s and 100 Pa of each co-reactant for 10 s. optB88-vdW is close kin to rev-vdW-DF2, and RPBE has no dispersion, which can give a molecule a false barrier to landing. The model has only the film's own surface and buries free carbon only where a quantity says so, so it can miss the decomposition that ends a real window. It assumes that by-products never return, so that an uphill cycle can run, that a dose of Si or B limits itself, and that just one layer of a compound film can react in a cycle, and mixes freely. It also assumes that H and a co-reactant's own species don't crowd the precursor's, though in DFT's layers they do. Many windows rest on that, so a note gives rev-vdW-DF2's value with shared crowding where it differs. Each cycle has its own list of steps, whose choice can change a carbon-bearing precursor's growth hundreds of times, and decide whether there is any. A full layer can jam, since a step's products need their whole size in it, which can give a false lack of growth. Growth can be very sensitive to those sizes: making one residue 7% smaller cut one cycle's a hundredfold, and giving fragments that differ only in H their own sizes, in place of one, moved some onsets by over 200 K, in several functionals alike. Growth counts as the film's where it's near its composition, the precursor doesn't go on depositing with its residues, and no one foreign solid stays favoured, with over one atom a nm² of its foreign elements on the face, through all the doses (in unlimited growth, the precursor's) of the last cycle, or of most of the last ones where they swing. One usually is after some dose, so a real film may be impure. Growth doesn't count as self-limited where a longer dose of the precursor, or of a co-reactant with Al or Zn, was found to raise the deposit steeply, to several layers. All four functionals put every checked deposition from a halide, a carbonyl or RuO4 too far uphill, by about half of its enthalpy's mean size, so a lack of growth, or etching, may be false even where they agree. This model missed our pass mark against published processes (70% of each outcome right, and temperatures within 50 K, better than guessing their median and 75% in order). So did an earlier version, whose cases guided its changes. It ran at its own doses, on flat faces, and is fitted to no case, but wasn't built blind to any. Growth counted, self-limited or not, at any temperature that the paper tried, unless one foreign solid stayed favoured. The figures are rev-vdW-DF2's. Its new cases are too few for a pass. Of 6 processes that grew the metal, it grew it in 3, but all of those are just old cases with one more dose. In 6 that grew an oxide or a nitride, it grew no metal, but nothing else either. For 7 precursors, its temperatures of decomposition were a mean 219 K from the published ones (42% of the absolute temperature; +162 K with its sign), or 120 K (23%; +40 K) if their carbon can become graphite, against 85 K for guessing their median. Many of the published ones are only upper bounds, and one is disputed. On the old cases, which are no test of the changes, it grew the metal in 19 of the 24 that did (RPBE in 4, and rev-vdW-DF2 in 2 if every adsorbate crowds every other), and wrongly in 3 of the 11 that didn't. It was off by 78 K (16%; +58 K) in 18 lowest reported temperatures of growth, against 47 K for guessing, and by 267 K (50%; +255 K) in 8 of decomposition, or 126 K (24%; +37 K) with graphite, against 86 K. Temperatures outside 50 to 650 °C count as those ends, and without graphite 9 of the 15 precursors didn't decompose below 650 °C. Most of the processes that grew the metal burn the ligands of Ru, Rh or Ir, and none confirms the model's growth from a chloride, or of a silicide or an aluminide. The model also missed our pass mark on published processes for Co, Cu, Ni, Pt, W and four nitrides, with no silicide or aluminide among them. They were listed beforehand, but the model was then changed after runs on closely related cycles, and a few weren't calculated. In rev-vdW-DF2 it grew the metal in 13 of 15 that did (7 if every adsorbate crowds every other, and 4 in RPBE), though two of those were only a Cu precursor's own decomposition. The count stayed at 13 until more of nitrogen's steps were added, which made it 14, but that came after these results had been seen, so the gain is no test. It grew the metal in just 2 of 12 more that had been set aside as poorer tests. It grew a conducting nitride in 2 of 10 that did, and only from 450 °C. Of 28 that gave an oxide, another nitride or nothing, it wrongly grew the conductor in 11 (4 with that crowding), and nothing in 14. With O₂ or O₃ as the only co-reactant, all 12 processes of Co, Cu, Ni and W really gave oxides, but it gave the metal in 7. It was off by a mean 122 K (23% of the absolute temperature; +89 K with its sign) in 11 lowest reported temperatures of growth, most of all on the nitrides, against 79 K for guessing their median. In 11 temperatures of decomposition, many only bounds and none on Cu or Ni, it was off by 264 K (51%; +264 K), or 135 K (26%; +84 K) with graphite, against 66 K. Those figures count as 650 °C the 2 that didn't grow below that, and the 7 that didn't decompose (1 with graphite)."], "members": [{"member": "Si2Cl6 and then H2", "note": "Any metal from the precursor by itself grows at this compound face's rates, though it would soon cover the face, so such growth may be false. The precursor's carbon has no sink in the model's main runs, so any that stays shuts the face, and limits the growth by assumption. A lack of deposition by the precursor alone, or a window's upper end, is therefore no sign that it's stable. In the other limit, if its carbon can also become graphite with no barrier, which may be too easy, the precursor alone first goes on depositing at 200 °C in rev-vdW-DF2. Only bare C atoms and chains become graphite, so any other fragments can jam the face, and delay that by over 100 K.", "rev-vdW-DF2": 0.0, "r²SCAN+rVV10": 0.0, "optB88-vdW": 0.0, "RPBE": 0.0}, {"member": "Si2H6", "note": "Any metal from the precursor by itself grows at this compound face's rates, though it would soon cover the face, so such growth may be false. The precursor's carbon has no sink in the model's main runs, so any that stays shuts the face, and limits the growth by assumption. A lack of deposition by the precursor alone, or a window's upper end, is therefore no sign that it's stable. In the other limit, if its carbon can also become graphite with no barrier, which may be too easy, the precursor alone first goes on depositing at 200 °C in rev-vdW-DF2. Only bare C atoms and chains become graphite, so any other fragments can jam the face, and delay that by over 100 K. Growth counts as self-limited at 175 °C in rev-vdW-DF2, but may not be saturated, since at up to 100 K less the deposit rises steeply with a longer dose. In rev-vdW-DF2 at 250 to 300 °C a dose converts or removes nearly all of the main solid in the one layer within reach, so with a deeper reach it might go on. Near or below the simulated amounts of Si*, DFT's layers rebuild the face or react, so their saturation is unsure, and a real face may go on reacting.", "rev-vdW-DF2": 0.0, "r²SCAN+rVV10": 0.0, "optB88-vdW": 0.0, "RPBE": 0.0}, {"member": "Si3H8", "note": "Any metal from the precursor by itself grows at this compound face's rates, though it would soon cover the face, so such growth may be false. At 50 °C in rev-vdW-DF2 the deposit rises in step with the precursor's dose, though the precursor alone deposits almost nothing. That run has only the shared steps, and may crowd the precursor's own O, N or Si differently, so either result may be false. The precursor's carbon has no sink in the model's main runs, so any that stays shuts the face, and limits the growth by assumption. A lack of deposition by the precursor alone, or a window's upper end, is therefore no sign that it's stable. In the other limit, if its carbon can also become graphite with no barrier, which may be too easy, the precursor alone first goes on depositing at 200 °C in rev-vdW-DF2. Only bare C atoms and chains become graphite, so any other fragments can jam the face, and delay that by over 100 K. Growth counts as self-limited at 175 °C in rev-vdW-DF2, but may not be saturated, since at up to 100 K less the deposit rises steeply with a longer dose. In rev-vdW-DF2 at 175 to 200 and 250 to 300 °C a dose converts or removes nearly all of the main solid in the one layer within reach, so with a deeper reach it might go on. Near or below the simulated amounts of Si*, DFT's layers rebuild the face or react, so their saturation is unsure, and a real face may go on reacting.", "rev-vdW-DF2": 0.0, "r²SCAN+rVV10": 0.0, "optB88-vdW": 0.0, "RPBE": 0.0}, {"member": "SiCl4 and then H2", "note": "Any metal from the precursor by itself grows at this compound face's rates, though it would soon cover the face, so such growth may be false. The precursor's carbon has no sink in the model's main runs, so any that stays shuts the face, and limits the growth by assumption. A lack of deposition by the precursor alone, or a window's upper end, is therefore no sign that it's stable. In the other limit, if its carbon can also become graphite with no barrier, which may be too easy, the precursor alone first goes on depositing at 200 °C in rev-vdW-DF2. Only bare C atoms and chains become graphite, so any other fragments can jam the face, and delay that by over 100 K.", "rev-vdW-DF2": 0.0, "r²SCAN+rVV10": 0.0, "optB88-vdW": 0.0, "RPBE": 0.0}, {"member": "SiH2Cl2", "note": "Any metal from the precursor by itself grows at this compound face's rates, though it would soon cover the face, so such growth may be false. The precursor's carbon has no sink in the model's main runs, so any that stays shuts the face, and limits the growth by assumption. A lack of deposition by the precursor alone, or a window's upper end, is therefore no sign that it's stable. In the other limit, if its carbon can also become graphite with no barrier, which may be too easy, the precursor alone first goes on depositing at 200 °C in rev-vdW-DF2. Only bare C atoms and chains become graphite, so any other fragments can jam the face, and delay that by over 100 K. At 150 °C in optB88-vdW the cycles don't settle, but swing, and their mean is given. Such swings need the model's uniform layer, and may not be real. In rev-vdW-DF2 at 150 to 275 °C a dose converts or removes nearly all of the main solid in the one layer within reach, so with a deeper reach it might go on.", "rev-vdW-DF2": 0.0, "r²SCAN+rVV10": 0.0, "optB88-vdW": 0.0, "RPBE": 0.0}, {"member": "SiH2I2", "note": "Any metal from the precursor by itself grows at this compound face's rates, though it would soon cover the face, so such growth may be false. At 50 and 125 to 175 °C in rev-vdW-DF2 the deposit rises in step with the precursor's dose, though the precursor alone deposits almost nothing. That run has only the shared steps, and may crowd the precursor's own O, N or Si differently, so either result may be false. The precursor's carbon has no sink in the model's main runs, so any that stays shuts the face, and limits the growth by assumption. A lack of deposition by the precursor alone, or a window's upper end, is therefore no sign that it's stable. In the other limit, if its carbon can also become graphite with no barrier, which may be too easy, the precursor alone first goes on depositing at 200 °C in rev-vdW-DF2. Only bare C atoms and chains become graphite, so any other fragments can jam the face, and delay that by over 100 K. At 300 °C in optB88-vdW the cycles don't settle, but swing, and their mean is given. Such swings need the model's uniform layer, and may not be real. In rev-vdW-DF2 at 250 to 300 °C a dose converts or removes nearly all of the main solid in the one layer within reach, so with a deeper reach it might go on. Near or below the simulated amounts of Si*, DFT's layers rebuild the face or react, so their saturation is unsure, and a real face may go on reacting.", "rev-vdW-DF2": 0.0, "r²SCAN+rVV10": 0.0, "optB88-vdW": 0.0, "RPBE": 0.0}, {"member": "SiH3CH3", "note": "Any metal from the precursor by itself grows at this compound face's rates, though it would soon cover the face, so such growth may be false. The precursor's carbon has no sink in the model's main runs, so any that stays shuts the face, and limits the growth by assumption. A lack of deposition by the precursor alone, or a window's upper end, is therefore no sign that it's stable. In the other limit, if its carbon can also become graphite with no barrier, which may be too easy, the precursor alone first goes on depositing at 200 °C in rev-vdW-DF2. Only bare C atoms and chains become graphite, so any other fragments can jam the face, and delay that by over 100 K. In rev-vdW-DF2 at 275 to 300 °C a dose converts or removes nearly all of the main solid in the one layer within reach, so with a deeper reach it might go on. Near or below the simulated amounts of Si*, DFT's layers rebuild the face or react, so their saturation is unsure, and a real face may go on reacting.", "rev-vdW-DF2": 0.0, "r²SCAN+rVV10": 0.0, "optB88-vdW": 0.0, "RPBE": 0.0}, {"member": "SiH3Cl", "note": "Any metal from the precursor by itself grows at this compound face's rates, though it would soon cover the face, so such growth may be false. The precursor's carbon has no sink in the model's main runs, so any that stays shuts the face, and limits the growth by assumption. A lack of deposition by the precursor alone, or a window's upper end, is therefore no sign that it's stable. In the other limit, if its carbon can also become graphite with no barrier, which may be too easy, the precursor alone first goes on depositing at 200 °C in rev-vdW-DF2. Only bare C atoms and chains become graphite, so any other fragments can jam the face, and delay that by over 100 K. Growth counts as self-limited at 175 to 200 °C in optB88-vdW, though it's unlimited at a lower temperature. Only thresholds tell the two apart, so it may still rise in step with the dose. At 100, 150 to 200 and 300 °C in optB88-vdW the cycles don't settle, but swing, and their mean is given. Such swings need the model's uniform layer, and may not be real. In rev-vdW-DF2 at 175 to 300 °C a dose converts or removes nearly all of the main solid in the one layer within reach, so with a deeper reach it might go on. Near or below the simulated amounts of Si* and SiCl*, DFT's layers rebuild the face or react, so their saturation is unsure, and a real face may go on reacting.", "rev-vdW-DF2": 0.0, "r²SCAN+rVV10": 0.0, "optB88-vdW": 0.0, "RPBE": 0.0}, {"member": "SiH3N(CH3)2", "note": "Any metal from the precursor by itself grows at this compound face's rates, though it would soon cover the face, so such growth may be false. The precursor's carbon has no sink in the model's main runs, so any that stays shuts the face, and limits the growth by assumption. A lack of deposition by the precursor alone, or a window's upper end, is therefore no sign that it's stable. In the other limit, if its carbon can also become graphite with no barrier, which may be too easy, the precursor alone first goes on depositing at 200 °C in rev-vdW-DF2. Only bare C atoms and chains become graphite, so any other fragments can jam the face, and delay that by over 100 K. At 200 °C in r²SCAN+rVV10; 275 °C in optB88-vdW the cycles don't settle, but swing, and their mean is given. Such swings need the model's uniform layer, and may not be real. In rev-vdW-DF2 at 225 to 300 °C a dose converts or removes nearly all of the main solid in the one layer within reach, so with a deeper reach it might go on. Near or below the simulated amounts of Si*, DFT's layers rebuild the face or react, so their saturation is unsure, and a real face may go on reacting.", "rev-vdW-DF2": 0.0, "r²SCAN+rVV10": 0.0, "optB88-vdW": 0.0, "RPBE": 0.0}, {"member": "SiH4", "note": "Any metal from the precursor by itself grows at this compound face's rates, though it would soon cover the face, so such growth may be false. The precursor's carbon has no sink in the model's main runs, so any that stays shuts the face, and limits the growth by assumption. A lack of deposition by the precursor alone, or a window's upper end, is therefore no sign that it's stable. In the other limit, if its carbon can also become graphite with no barrier, which may be too easy, the precursor alone first goes on depositing at 200 °C in rev-vdW-DF2. Only bare C atoms and chains become graphite, so any other fragments can jam the face, and delay that by over 100 K. In rev-vdW-DF2 at 75 to 150 and 250 to 300 °C a dose converts or removes nearly all of the main solid in the one layer within reach, so with a deeper reach it might go on. Near or below the simulated amounts of Si*, DFT's layers rebuild the face or react, so their saturation is unsure, and a real face may go on reacting.", "rev-vdW-DF2": 0.0, "r²SCAN+rVV10": 0.0, "optB88-vdW": 0.0, "RPBE": 0.0}, {"member": "SiH4 and then H2", "note": "Any metal from the precursor by itself grows at this compound face's rates, though it would soon cover the face, so such growth may be false. The precursor's carbon has no sink in the model's main runs, so any that stays shuts the face, and limits the growth by assumption. A lack of deposition by the precursor alone, or a window's upper end, is therefore no sign that it's stable. In the other limit, if its carbon can also become graphite with no barrier, which may be too easy, the precursor alone first goes on depositing at 200 °C in rev-vdW-DF2. Only bare C atoms and chains become graphite, so any other fragments can jam the face, and delay that by over 100 K. In rev-vdW-DF2 at 75 to 275 °C a dose converts or removes nearly all of the main solid in the one layer within reach, so with a deeper reach it might go on. Near or below the simulated amounts of Si*, DFT's layers rebuild the face or react, so their saturation is unsure, and a real face may go on reacting.", "rev-vdW-DF2": 0.0, "r²SCAN+rVV10": 0.0, "optB88-vdW": 0.0, "RPBE": 0.0}, {"member": "SiHCl3 and then H2", "note": "Any metal from the precursor by itself grows at this compound face's rates, though it would soon cover the face, so such growth may be false. The precursor's carbon has no sink in the model's main runs, so any that stays shuts the face, and limits the growth by assumption. A lack of deposition by the precursor alone, or a window's upper end, is therefore no sign that it's stable. In the other limit, if its carbon can also become graphite with no barrier, which may be too easy, the precursor alone first goes on depositing at 200 °C in rev-vdW-DF2. Only bare C atoms and chains become graphite, so any other fragments can jam the face, and delay that by over 100 K. Up to 400 °C the film is etched as NiCl2 in only some functionals (300 to 400 °C in RPBE), so that may be their error. At 300 °C that gas's vapour pressure is about 1e-2 Pa in rev-vdW-DF2, 1e-7 Pa in r²SCAN+rVV10, 1e-4 Pa in optB88-vdW and 1e8 Pa in RPBE.", "rev-vdW-DF2": 0.0, "r²SCAN+rVV10": 0.0, "optB88-vdW": 0.0, "RPBE": 0.0}], "agreement": {"margin": 25.0, "all methods but RPBE": {"on_each_member's_sign": {"agree": 0, "disagree": 0, "too_close_to_tell": 12}, "on_each_pair's_order": {"agree": 0, "disagree": 0, "too_close_to_tell": 66}}, "all methods": {"on_each_member's_sign": {"agree": 0, "disagree": 0, "too_close_to_tell": 12}, "on_each_pair's_order": {"agree": 0, "disagree": 0, "too_close_to_tell": 66}}, "r²SCAN+rVV10 against rev-vdW-DF2": {"on_each_member's_sign": {"agree": 0, "disagree": 0, "too_close_to_tell": 12}, "on_each_pair's_order": {"agree": 0, "disagree": 0, "too_close_to_tell": 66}, "mean_difference": 0.0, "mean_absolute_difference_as_percent_of_the_mean_size": null, "mean_absolute_difference_in_changes_between_members_as_percent_of_their_mean_size": null}, "optB88-vdW against rev-vdW-DF2": {"on_each_member's_sign": {"agree": 0, "disagree": 0, "too_close_to_tell": 12}, "on_each_pair's_order": {"agree": 0, "disagree": 0, "too_close_to_tell": 66}, "mean_difference": 0.0, "mean_absolute_difference_as_percent_of_the_mean_size": null, "mean_absolute_difference_in_changes_between_members_as_percent_of_their_mean_size": null}, "RPBE against rev-vdW-DF2": {"on_each_member's_sign": {"agree": 0, "disagree": 0, "too_close_to_tell": 12}, "on_each_pair's_order": {"agree": 0, "disagree": 0, "too_close_to_tell": 66}, "mean_difference": 0.0, "mean_absolute_difference_as_percent_of_the_mean_size": null, "mean_absolute_difference_in_changes_between_members_as_percent_of_their_mean_size": null}}}]}